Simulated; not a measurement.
{"series": "Adsorption of WF6 on β-Si₃N₄(0001)", "what_changes": "how the surface is ended", "about": "These values are gathered from the members' own records, and the series may have further members that aren't given here. A pair of members is compared in the methods that have both. The methods disagree on it if two put it in opposite orders, each by more than any stated margin, and it's otherwise too close to tell if one is within that margin. Signs are counted likewise. A percentage is null where the mean size is within the margin. Agreement between methods doesn't show that they're right.", "quantities": [{"quantity": "adsorption energy, in eV", "methods_and_checks": ["Plane-wave PAW DFT, with one adsorbate in a periodic slab's cell. A learned potential proposed the poses, r²SCAN+rVV10 relaxed the best, and the other functionals took its lowest structure, which they relaxed again on metals and left as it was elsewhere, so another form may be lower in them. Each value is for the lowest structure found in which the adsorbate stays whole, counted from the clean slab and the free adsorbate, and is negative for binding. A member that reacted in every start, or in effect in its lowest structure, is missing. Reactions weren't searched for and no barrier was calculated, so a member with no remark on a lower product may be only metastable too. Members can also differ in their cell, as each one's coverage shows, and unlike surfaces in their slab's thickness and in how fully they're ended."], "members": [{"member": "bare β-Si₃N₄(0001)", "note": "0.7 per nm²; F bonded to the surface's Si at 1.71 Å; counted from a metastable form of the clean slab; the search also met a lower product of a reaction, at -6.56 eV in r²SCAN+rVV10; its class is unchecked against measurements; its own record has a doubt", "r²SCAN+rVV10": -1.11, "rev-vdW-DF2": -0.9, "RPBE-D3": -0.86, "HSE06-D3": -0.93}, {"member": "β-Si₃N₄(0001) with 6.0 Cl and 6.0 NH per nm²", "note": "0.7 per nm²; no bond to the surface; the search also met a lower product of a reaction, at -0.70 eV in r²SCAN+rVV10; its class is unchecked against measurements", "r²SCAN+rVV10": -0.24, "rev-vdW-DF2": -0.18, "RPBE-D3": -0.23, "HSE06-D3": -0.29, "ωB97M-V": -0.24}, {"member": "β-Si₃N₄(0001) with 6.0 F and 6.0 NH per nm²", "note": "0.7 per nm²; no bond to the surface; its class is unchecked against measurements", "r²SCAN+rVV10": -0.38, "rev-vdW-DF2": -0.26, "RPBE-D3": -0.34, "HSE06-D3": -0.41, "ωB97M-V": -0.36}, {"member": "β-Si₃N₄(0001) with 6.0 Si–H and 6.0 NH per nm²", "note": "0.7 per nm²; no bond to the surface; its class is unchecked against measurements; its own record has a doubt", "r²SCAN+rVV10": -0.35, "rev-vdW-DF2": -0.27, "RPBE-D3": -0.35, "HSE06-D3": -0.39}, {"member": "β-Si₃N₄(0001) with 6.0 NH₂ and 6.0 NH per nm²", "note": "0.7 per nm²; W bonded to the surface's N at 2.21 Å, hydrogen-bonded; its class is unchecked against measurements", "r²SCAN+rVV10": -1.04, "rev-vdW-DF2": -0.77, "RPBE-D3": -0.74, "HSE06-D3": -1.05, "ωB97M-V": -1.01}, {"member": "β-Si₃N₄(0001) with 6.0 OH and 6.0 NH per nm²", "note": "0.7 per nm²; W bonded to the surface's O at 1.96 Å, hydrogen-bonded, with 1 O–H bond of the slab opened; counted from a metastable form of the clean slab; its class is unchecked against measurements", "r²SCAN+rVV10": -0.71, "rev-vdW-DF2": -0.37, "RPBE-D3": -0.15, "HSE06-D3": -0.6, "ωB97M-V": -0.71}], "agreement": {"margin": 0.05, "all methods": {"on_each_member's_sign": {"agree": 6, "disagree": 0}, "on_each_pair's_order": {"agree": 10, "disagree": 4, "too_close_to_tell": 1}}, "rev-vdW-DF2 against r²SCAN+rVV10": {"on_each_member's_sign": {"agree": 6, "disagree": 0}, "on_each_pair's_order": {"agree": 14, "disagree": 0, "too_close_to_tell": 1}, "mean_difference": 0.18, "mean_absolute_difference_as_percent_of_the_mean_size": 28.2, "mean_absolute_difference_in_changes_between_members_as_percent_of_their_mean_size": 30.5}, "RPBE-D3 against r²SCAN+rVV10": {"on_each_member's_sign": {"agree": 6, "disagree": 0}, "on_each_pair's_order": {"agree": 11, "disagree": 3, "too_close_to_tell": 1}, "mean_difference": 0.193, "mean_absolute_difference_as_percent_of_the_mean_size": 30.3, "mean_absolute_difference_in_changes_between_members_as_percent_of_their_mean_size": 57.5}, "HSE06-D3 against r²SCAN+rVV10": {"on_each_member's_sign": {"agree": 6, "disagree": 0}, "on_each_pair's_order": {"agree": 13, "disagree": 1, "too_close_to_tell": 1}, "mean_difference": 0.0267, "mean_absolute_difference_as_percent_of_the_mean_size": 11.0, "mean_absolute_difference_in_changes_between_members_as_percent_of_their_mean_size": 24.0}, "ωB97M-V against r²SCAN+rVV10": {"on_each_member's_sign": {"agree": 4, "disagree": 0}, "on_each_pair's_order": {"agree": 6, "disagree": 0}, "mean_difference": 0.0125, "mean_absolute_difference_as_percent_of_the_mean_size": 2.1, "mean_absolute_difference_in_changes_between_members_as_percent_of_their_mean_size": 4.0}}}]}